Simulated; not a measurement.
{"material": "Fm-3m Al(111) on P-3m1 Ba₅Ta₄O₁₅(0001)", "family": "metals on semiconductors and insulators", "design": {"substrate": "Ba5Ta4O15", "film": "Al", "fit": 1}, "method": "One abrupt interface between two stoichiometric slabs in vacuum, at 0 K, with the film strained to the substrate. Indices are on the axes of each space group's standard setting. Each crystal was relaxed beforehand in r²SCAN+rVV10 in VASP. The learned potential PET-MAD ranked its faces and endings, and with D3 chose the arrangement, and but for magnetic metals and some other magnets set the film's thinning and inner displacements and each slab's far face, which DFT holds as they are. r²SCAN+rVV10 in our DFT code (PAW, 480 eV, dipole correction) relaxed up to 6 Å on each side of the interface, and the same atoms of each slab alone, for up to three pairs of endings. The values are those of the pair with the highest work of separation less the cost of its two cuts, which is the potential's less what the bare slabs gain in DFT. Band edges are those of the unstrained bulk crystals in HSE06, plus any spin–orbit shift from r²SCAN in VASP, lined up by the atoms' potentials in each slab's middle, and followed to the interface along any field there.", "check_against_measurements": {"summary": "The barriers were compared with published measurements on 249 pairs, whatever face was measured and with a pair's two barriers related by its measured gap, and were 0.45 eV off for electrons and 0.53 for holes (root mean square), with the largest misses on wide gaps. Their differences between two substrates under one metal beat predicting none, though for electrons only narrowly without the gaps of over 5 eV, but those between two metals on one substrate didn't: they were 0.44 eV off against 0.38, though 70% of those measured at 0.2 eV or more had the right sign. The works were compared with those of 62 pairs, mostly from liquid drops on ceramics or glass and then raised by 28% (the median by which the solid metals' calculated surface energies exceed their liquids' measured surface tensions), and were 0.76 J/m² too high on average, most of all on nitrides, SiC and diamond, and their differences were worse than predicting none (1.04 against 0.54 J/m²). The dipole is unchecked. Where two metals' barriers were calculated to differ by 0.65 eV or more, the measured difference was typically a third of that, so a ranking of metals is the calculation's, and may not hold in real contacts. The 25 electron barriers that were calculated at 0.6 eV or less, with 1.5 eV or more for holes, were 0.5 eV too low on average. About a fifth of the library was added after this comparison: most of its magnets, ordered alloys and semimetals, every crystal of over 24 atoms, and those with Pr, Nd or a noble gas. Eleven electron barriers with those metals, seven of them Cr's, were then 0.77 eV off, or 0.43 without Cr on BN, which was 2.2 eV too low. Three more were stopped unfinished.", "properties": {"electron barrier": {"bar": "missed, with an error in a change of substrate of 0.63 eV, against a bar of 0.40 and 1.31 for predicting no change", "least_change_taken_as_resolved": "0.65 eV"}, "hole barrier": {"bar": "missed, with an error in a change of substrate of 0.80 eV, against a bar of 0.40 and 1.71 for predicting no change", "least_change_taken_as_resolved": "0.8 eV"}}, "failed": {"a barrier's change between two metals on one substrate": "an error of 0.44 eV, against a bar of 0.40 and 0.38 for predicting no change", "work of separation": "an error in a change of 1.04 J/m², against a bar of 0.45 and 0.54 for predicting no change"}}, "known_limit": "Against measurements of liquid metals on crystals with a gap, this method's works of separation did worse than predicting no change. They are those of ideal, clean faces, and can be many times the measured ones, above all on diamond, SiC and nitrides.", "warnings": ["Nothing tests how far the two crystals would react in time, or whether this interface could be grown. Other faces, endings or oxygen contents can give very different values."], "substrate": {"formula": "Ba5Ta4O15", "space_group": "P-3m1", "lattice_lengths_A": [5.779, 5.779, 11.782], "face": "(0001)", "cells_in_the_ending": 1, "outer_planes_before_relaxing": "Ba, O₃ at 0.5 Å, Ta at 1.4 Å, BaO₃ at 2.8 Å", "on_the_relaxed_bare_face": "each element's outermost atom lies at a depth of 0.0 Å for Ba, 0.3 Å for O and 1.2 Å for Ta", "hse06_gap_eV": 4.35, "r2scan_rvv10_gap_without_spin_orbit_coupling_eV": 3.53, "spin_orbit_coupling_included": true, "bare_ionisation_energy_eV": 5.8, "bare_electron_affinity_eV": 1.45}, "film": {"formula": "Al", "space_group": "Fm-3m", "lattice_lengths_A": [3.978, 3.978, 3.978], "face": "(111)", "cells_in_the_ending": 1, "outer_planes_before_relaxing": "Al, Al at 2.3 Å", "note": "The lattice lengths are the unstrained crystal's, and the bare levels the strained film's.", "bare_work_function_eV": 4.16}, "fit": "4 cells of Al(111) on 1 of Ba₅Ta₄O₁₅(0001), with [01-1] along [11-20], in 28.9 Å² and 72 atoms; the film is strained by +2.7% and +2.7% in the plane and −2.0% along its normal", "values": {"electron_barrier_eV": 0.45, "hole_barrier_eV": 3.9, "work_of_separation_J_per_m2": 0.54, "shortest_distance_across_A": 1.91, "interface_dipole_eV": 2.26}, "standard_errors": {}, "definitions": {"electron_barrier_eV": "The substrate's conduction edge less the Fermi level.", "hole_barrier_eV": "The Fermi level less the substrate's valence edge.", "work_of_separation_J_per_m2": "The energy to part the interface into two relaxed slabs, with the film still strained.", "shortest_distance_across_A": "The shortest distance between an atom of the substrate and one of the film.", "interface_dipole_eV": "How far joining raises the film's levels against the substrate's, from where a common vacuum level puts them."}, "search": ["the learned potential PET-MAD, with D3's dispersion, relaxed 32 placings, and has a work of separation of 0.79 J/m² for this one", "Ba₅Ta₄O₁₅ ends, before relaxing and in one cell of its face, in Ba, O₃ at 0.5 Å, Ta at 1.4 Å, BaO₃ at 2.8 Å"], "other_endings": [], "bonding": "shortest distance across 1.91 Å (Al–O, the film's atom first); contacts within 1.17 times their covalent radii and 0.7 Å of both atoms' shortest: Al–O 10.4 per nm² at 1.91 Å, Al–Ba 3.5 per nm² at 2.93 Å", "structure": {"cell_A": [[5.779, 0.0, 0.0], [-2.889, 5.005, 0.0], [0.0, 0.0, 48.0]], "symbols": "Ba O O O Ta Ba O O O Ta Ba O O O Ta O O O Ba Ta O O O Ba Ba O O O Ta Ba O O O Ta Ba O O O Ta O O O Ba Ta O O O Ba Al Al Al Al Al Al Al Al Al Al Al Al Al Al Al Al Al Al Al Al Al Al Al Al", "substrate_atoms": 48, "positions_from_the_learned_potential_A": [[0.0, 3.34, 6.5], [2.89, 3.37, 6.82], [1.41, 0.82, 6.81], [4.36, 0.81, 6.82], [5.78, 0.0, 7.66], [2.89, 1.67, 8.83], [-0.0, 1.7, 9.13], [1.42, 4.15, 9.13], [-1.41, 4.15, 9.13], [-0.0, 3.34, 10.18], [0.0, 0.0, 11.4], [-1.44, 2.5, 11.4], [1.44, 2.5, 11.4], [2.89, -0.0, 11.4], [2.89, 1.67, 12.63], [2.89, 3.32, 13.65], [1.46, 0.84, 13.65], [4.32, 0.84, 13.65], [-0.0, 3.34, 13.9], [0.0, 0.0, 15.1], [-0.0, 1.64, 15.96], [1.47, 4.18, 15.96], [-1.47, 4.18, 15.96], [2.89, 1.67, 16.49], [-0.0, 3.34, 18.1], [2.89, 3.36, 18.63], [1.42, 0.82, 18.63], [4.36, 0.82, 18.63], [0.0, 0.0, 19.48], [2.89, 1.67, 20.69], [-0.0, 1.68, 20.93], [1.43, 4.16, 20.93], [-1.43, 4.16, 20.93], [-0.0, 3.34, 21.96], [0.0, 0.0, 23.18], [-1.44, 2.5, 23.18], [1.44, 2.5, 23.18], [2.89, -0.0, 23.18], [2.89, 1.67, 24.3], [2.89, 3.34, 25.5], [1.45, 0.83, 25.5], [4.33, 0.83, 25.5], [0.0, 3.34, 25.65], [2.89, 5.0, 26.76], [-0.0, 1.59, 27.89], [1.51, 4.21, 27.88], [-1.51, 4.21, 27.88], [2.89, 1.67, 27.65], [2.89, 3.33, 41.5], [-2.89, 5.0, 39.22], [1.45, 4.17, 36.97], [2.89, 3.33, 34.72], [2.89, 5.0, 32.29], [1.41, 4.15, 29.79], [1.45, 0.82, 41.5], [1.45, 2.5, 39.22], [0.0, 1.66, 36.97], [1.45, 0.83, 34.72], [1.39, 2.53, 32.51], [0.0, 1.7, 29.79], [0.01, 3.33, 41.5], [0.0, 5.0, 39.22], [-1.44, 4.17, 36.97], [0.0, 3.33, 34.72], [0.0, 4.93, 32.5], [-1.41, 4.15, 29.79], [4.34, 0.82, 41.5], [-1.44, 2.5, 39.22], [2.89, 1.66, 36.97], [4.34, 0.83, 34.72], [-1.38, 2.53, 32.51], [2.89, 1.67, 30.57]], "relaxed_positions_A": [[0.0, 3.34, 6.5], [2.89, 3.37, 6.82], [1.41, 0.82, 6.81], [4.36, 0.81, 6.82], [5.78, 0.0, 7.66], [2.89, 1.67, 8.83], [-0.0, 1.7, 9.13], [1.42, 4.15, 9.13], [-1.41, 4.15, 9.13], [-0.0, 3.34, 10.18], [0.0, 0.0, 11.4], [-1.44, 2.5, 11.4], [1.44, 2.5, 11.4], [2.89, 0.0, 11.4], [2.89, 1.67, 12.63], [2.89, 3.32, 13.65], [1.46, 0.84, 13.65], [4.32, 0.84, 13.65], [0.0, 3.34, 13.9], [0.0, 0.0, 15.1], [0.0, 1.64, 15.96], [1.47, 4.18, 15.96], [-1.47, 4.18, 15.96], [2.89, 1.67, 16.49], [0.0, 3.34, 18.1], [2.89, 3.36, 18.63], [1.42, 0.82, 18.63], [4.36, 0.82, 18.63], [0.0, 0.0, 19.48], [2.89, 1.67, 20.69], [0.0, 1.68, 20.93], [1.43, 4.16, 20.93], [-1.43, 4.16, 20.93], [0.0, 3.34, 21.96], [0.0, 0.0, 23.18], [-1.44, 2.5, 23.18], [1.44, 2.5, 23.18], [2.89, 0.0, 23.18], [2.89, 1.67, 24.3], [2.89, 3.34, 25.49], [1.44, 0.83, 25.49], [4.34, 0.83, 25.49], [0.0, 3.33, 25.69], [2.9, 5.0, 26.76], [0.01, 1.58, 27.9], [1.53, 4.21, 27.9], [-1.52, 4.21, 27.9], [2.9, 1.66, 27.64], [2.85, 3.35, 41.54], [-2.93, 5.03, 39.26], [1.4, 4.19, 37.02], [2.84, 3.36, 34.77], [2.85, 5.02, 32.25], [1.41, 4.14, 29.81], [1.4, 0.85, 41.54], [1.4, 2.53, 39.26], [-0.05, 1.69, 37.02], [1.4, 0.86, 34.77], [1.37, 2.54, 32.52], [0.01, 1.71, 29.81], [-0.04, 3.35, 41.54], [-0.04, 5.03, 39.26], [-1.49, 4.19, 37.02], [-0.05, 3.36, 34.77], [-0.03, 4.95, 32.54], [-1.4, 4.14, 29.81], [4.29, 0.85, 41.54], [-1.49, 2.53, 39.26], [2.84, 1.69, 37.02], [4.29, 0.86, 34.77], [-1.42, 2.56, 32.54], [2.9, 1.66, 30.57]], "largest_force_eV_per_A": 0.008}, "run_times": ["structure search with the learned potential PET-MAD and D3 (72 atoms): 120 s on 16 vCPUs (AMD EPYC).", "r²SCAN+rVV10 potentials and edges of a bulk crystal in our DFT code (24 atoms): 6 s on 16 vCPUs (AMD EPYC).", "HSE06 band edges of a bulk crystal in our DFT code (24 atoms): 8 s on 60 vCPUs (AMD EPYC).", "r²SCAN+rVV10 relaxation of a slab in our DFT code, 3 runs (24 to 72 atoms): 15 to 475 s each on 16 vCPUs (AMD EPYC).", "r²SCAN+rVV10 single point of a slab in our DFT code, 3 runs (24 to 72 atoms): 20 to 100 s each on 16 vCPUs (AMD EPYC)."]}